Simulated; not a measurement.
{"formula": "Y3AgSiS7", "space_group": "P6_3", "property": "phonon spectrum", "method": {"name": "harmonic phonons by finite displacements in r²SCAN", "program": "The DFT code for the forces and phonopy 4.13 for the interpolation, with our own scripts for the force constants and sums", "known_error": "In our tests of r²SCAN on insulators without moments, the highest optical frequency at Γ, without any longitudinal shift, was typically 1.3% from the measured one (91 crystals) and the entropy at 298 K 1.2% (62), with nine in ten within about 6 and 4%, but one soft polar mode was 30% too low."}, "notes": ["The force constants are from frozen waves at 4 distinct wavevectors, on a superlattice that is at least 11 Å across.", "The LO–TO splitting is from Born charges and ε∞ found by perturbation theory with r²SCAN.", "The optical frequencies at Γ are without the shift of the longitudinal modes.", "The sums over the modes are given whether or not the crystal survives to each temperature, and leave out anharmonicity and thermal expansion.", "An instability between the calculated wavevectors could be missed, as could a weak one to a uniform strain.", "The Debye temperature is that of a Debye spectrum with the same mean frequency, and can lie far from the usual one, which rests on the sound waves.", "The dispersion's lines are in the reciprocal axes of the conventional cell, and run from Γ up to the wave that doubles the primitive cell. A point with * is interpolated, which is least sure for the lowest branches, and can make a real mode imaginary. At ζ = 0 the longitudinal modes have their shift for that direction.", "The remaining notes are on the crystal's structure and ground state.", "r²SCAN puts Cu's and Ag's filled d levels too high, so such a compound's gap is typically 0.6 to 1.1 eV too narrow, and can close."], "values": {"has_imaginary_modes": false, "highest_frequency_cm-1": 572, "optical_frequencies_at_gamma_cm-1": [34, 60, 81, 81, 89, 89, 97, 99, 99, 100, 100, 108, 110, 110, 124, 124, 130, 130, 142, 144, 149, 149, 154, 156, 156, 161, 172, 172, 180, 185, 185, 185, 197, 199, 199, 203, 206, 206, 209, 209, 227, 227, 235, 236, 236, 237, 243, 243, 255, 283, 283, 291, 293, 293, 298, 310, 320, 322, 322, 326, 326, 395, 396, 495, 495, 514, 514, 553, 558], "highest_longitudinal_frequency_at_gamma_cm-1": 572, "frequencies_at_zone_boundary_cm-1": {"M": [29, 48, 55, 60, 64, 80, 81, 84, 86, 88, 92, 92, 96, 106, 109, 109, 114, 117, 119, 124, 133, 142, 144, 147, 148, 152, 153, 157, 167, 178, 178, 183, 186, 189, 190, 192, 194, 198, 201, 201, 206, 213, 223, 224, 229, 231, 236, 237, 244, 249, 255, 262, 280, 281, 291, 298, 299, 307, 316, 316, 322, 323, 324, 327, 396, 396, 496, 507, 515, 518, 555, 556], "A": [66, 66, 74, 74, 82, 82, 85, 85, 94, 94, 101, 101, 105, 105, 111, 111, 116, 116, 125, 125, 127, 127, 142, 142, 148, 148, 155, 155, 173, 173, 175, 175, 180, 180, 185, 185, 201, 201, 208, 208, 233, 233, 236, 236, 236, 236, 249, 249, 250, 250, 253, 253, 291, 291, 293, 293, 293, 293, 310, 310, 321, 321, 323, 323, 402, 402, 505, 505, 507, 507, 570, 570], "L": [72, 72, 76, 76, 84, 84, 87, 87, 90, 90, 97, 97, 104, 104, 110, 110, 120, 120, 125, 125, 129, 129, 142, 142, 145, 145, 154, 154, 168, 168, 178, 178, 184, 184, 192, 192, 197, 197, 210, 210, 226, 226, 233, 233, 235, 235, 250, 250, 253, 253, 257, 257, 281, 281, 291, 291, 296, 296, 314, 314, 320, 320, 324, 324, 402, 402, 506, 506, 507, 507, 568, 568]}, "dispersion_cm-1": {"(ζ, 0, 0)": {"ζ = 0": [0, 0, 0, 34, 60, 81, 81, 89, 89, 97, 99, 99, 100, 100, 108, 110, 110, 124, 124, 130, 131, 142, 144, 149, 154, 156, 156, 158, 161, 172, 180, 185, 185, 185, 185, 197, 199, 203, 203, 206, 206, 209, 223, 227, 227, 235, 236, 236, 237, 243, 255, 267, 283, 283, 291, 293, 298, 308, 310, 320, 323, 323, 326, 327, 395, 396, 495, 513, 514, 514, 553, 558], "ζ = 1/4*": [25, 29, 38, 51, 61, 79, 81, 83, 87, 92, 93, 98, 99, 106, 109, 112, 112, 118, 120, 132, 132, 143, 143, 147, 149, 152, 156, 156, 163, 175, 182, 183, 185, 187, 189, 195, 196, 199, 202, 204, 207, 212, 222, 227, 228, 231, 235, 237, 243, 244, 255, 265, 281, 282, 291, 296, 300, 308, 311, 319, 322, 323, 325, 327, 395, 396, 496, 509, 515, 517, 554, 557], "ζ = 1/2": [29, 48, 55, 60, 64, 80, 81, 84, 86, 88, 92, 92, 96, 106, 109, 109, 114, 117, 119, 124, 133, 142, 144, 147, 148, 152, 153, 157, 167, 178, 178, 183, 186, 189, 190, 192, 194, 198, 201, 201, 206, 213, 223, 224, 229, 231, 236, 237, 244, 249, 255, 262, 280, 281, 291, 298, 299, 307, 316, 316, 322, 323, 324, 327, 396, 396, 496, 507, 515, 518, 555, 556]}, "(ζ, ζ, 0)": {"ζ = 0": [0, 0, 0, 34, 60, 81, 81, 89, 89, 97, 99, 99, 100, 100, 108, 110, 110, 124, 124, 130, 131, 142, 144, 149, 154, 156, 156, 158, 161, 172, 180, 185, 185, 185, 185, 197, 199, 203, 203, 206, 206, 209, 223, 227, 227, 235, 236, 236, 237, 243, 255, 267, 283, 283, 291, 293, 298, 308, 310, 320, 323, 323, 326, 327, 395, 396, 495, 513, 514, 514, 553, 558], "ζ = 1/3*": [29, 58, 62, 62, 69, 69, 71, 83, 83, 90, 90, 103, 104, 104, 107, 107, 111, 114, 122, 122, 132, 143, 144, 144, 146, 152, 155, 155, 171, 171, 180, 185, 185, 188, 191, 192, 192, 201, 202, 202, 205, 215, 215, 228, 231, 231, 237, 237, 240, 251, 257, 257, 279, 287, 287, 299, 299, 310, 317, 317, 318, 323, 326, 326, 396, 396, 496, 510, 510, 519, 556, 556], "ζ = 1/2": [29, 48, 55, 60, 64, 80, 81, 84, 86, 88, 92, 92, 96, 106, 109, 109, 114, 117, 119, 124, 133, 142, 144, 147, 148, 152, 153, 157, 167, 178, 178, 183, 186, 189, 190, 192, 194, 198, 201, 201, 206, 213, 223, 224, 229, 231, 236, 237, 244, 249, 255, 262, 280, 281, 291, 298, 299, 307, 316, 316, 322, 323, 324, 327, 396, 396, 496, 507, 515, 518, 555, 556]}, "(0, 0, ζ)": {"ζ = 0": [0, 0, 0, 34, 61, 81, 81, 89, 89, 97, 99, 99, 100, 100, 108, 110, 110, 124, 124, 130, 130, 142, 144, 149, 149, 154, 156, 156, 172, 172, 177, 180, 185, 185, 185, 197, 199, 199, 206, 206, 209, 209, 227, 227, 235, 236, 236, 237, 243, 243, 255, 257, 283, 283, 293, 293, 298, 301, 310, 323, 323, 326, 326, 328, 395, 397, 495, 495, 514, 514, 558, 572], "ζ = 1/4*": [40, 44, 62, 73, 78, 80, 82, 86, 88, 90, 91, 98, 99, 104, 105, 108, 111, 127, 129, 130, 132, 134, 144, 152, 152, 153, 155, 156, 166, 166, 179, 181, 182, 182, 186, 188, 192, 198, 200, 210, 216, 228, 230, 231, 234, 238, 244, 245, 246, 250, 252, 256, 284, 288, 293, 294, 295, 300, 308, 319, 321, 323, 324, 324, 398, 401, 498, 499, 511, 512, 563, 572], "ζ = 1/2": [66, 66, 74, 74, 82, 82, 85, 85, 94, 94, 101, 101, 105, 105, 111, 111, 116, 116, 125, 125, 127, 127, 142, 142, 148, 148, 155, 155, 173, 173, 175, 175, 180, 180, 185, 185, 201, 201, 208, 208, 233, 233, 236, 236, 236, 236, 249, 249, 250, 250, 253, 253, 291, 291, 293, 293, 293, 293, 310, 310, 321, 321, 323, 323, 402, 402, 505, 505, 507, 507, 570, 570]}}, "density_of_states": {"bin_width_cm-1": 40, "percent_of_modes": [1, 7, 16, 15, 14, 12, 8, 11, 5, 2, 1, 0, 6, 1, 2]}, "mean_frequency_cm-1": 219, "mean_frequency_by_element_cm-1": {"Ag": 115, "Y": 128, "Si": 394, "S": 247}, "debye_temperature_of_the_mean_frequency_K": 419, "widest_gap_cm-1": 93, "branch_groups": [{"branches": 52, "range_cm-1": [0, 267], "kinetic_energy_percent": {"S": 52, "Y": 34, "Ag": 10}}, {"branches": 12, "range_cm-1": [279, 328], "kinetic_energy_percent": {"S": 90}}, {"branches": 2, "range_cm-1": [395, 402], "kinetic_energy_percent": {"S": 99}}, {"branches": 4, "range_cm-1": [495, 519], "kinetic_energy_percent": {"Si": 61, "S": 39}}, {"branches": 2, "range_cm-1": [553, 572], "kinetic_energy_percent": {"Si": 63, "S": 37}}], "zero_point_energy_meV_per_atom": 40.6, "vibrational_free_energy_meV_per_atom": {"50 K": 40, "100 K": 37, "200 K": 22, "298 K": -4, "600 K": -123, "1000 K": -340}, "vibrational_entropy_J_per_K_mol_atoms": {"50 K": 2.6, "100 K": 9.0, "200 K": 20.6, "298 K": 29.1, "600 K": 45.5, "1000 K": 58.0}, "isochoric_heat_capacity_J_per_K_mol_atoms": {"50 K": 5.6, "100 K": 13.1, "200 K": 19.9, "298 K": 22.3, "600 K": 24.2, "1000 K": 24.7}, "isochoric_specific_heat_at_298_K_J_per_g_K": 0.427, "mean_on_site_force_constant_N_per_m": {"Ag": 118, "Y": 101, "Si": 306, "S": 135}, "rms_displacement_along_one_axis_at_298_K_Å": {"Ag": 0.107, "Y": 0.091, "Si": 0.081, "S": 0.089}, "rms_displacement_along_one_axis_at_0_K_Å": {"Ag": 0.043, "Y": 0.042, "Si": 0.047, "S": 0.051}, "rms_displacement_by_axis_at_298_K_Å": {"Ag": {"c": 0.126, "perpendicular to c": 0.096}, "Y": {"c": 0.092, "perpendicular to c": 0.09}, "Si": {"c": 0.072, "perpendicular to c": 0.084}, "S": {"c": 0.089, "perpendicular to c": 0.09}}}, "structure": {"cell": {"a": 10.05, "c": 5.665}, "sites": [["Ag", "2a", 0, 0, 0], ["Y", "6c", 0.1284, 0.361, 0.431], ["Si", "2b", "1/3", "2/3", 0.8389], ["S", "2b", "1/3", "2/3", 0.2097], ["S", "6c", 0.0994, 0.2731, 0.9568], ["S", "6c", 0.1106, 0.5865, 0.689]], "relaxed_in": "r²SCAN", "starting_structure": "a guess, made by putting other elements into another crystal's structure, and relaxing or resizing it with learned potentials"}, "ground_state": {"method": "r²SCAN", "program": "dft", "energy_above_hull_meV_per_atom": 11, "magnetic_order": "none"}, "notes_on_the_results": {"notes": ["The zone's boundary is listed only where a wave doubles the cell. The softest mode there has 95% of its kinetic energy on Ag, and moves the atoms mostly along c. Ag moves furthest."]}, "run_times": {"this_property": ["r²SCAN single point (24 atoms, 72 k-points): 50 s on 4 vCPUs (Intel Xeon).", "r²SCAN single point, 108 runs: from 15 s (24 atoms, 72 k-points) to 2.1 min (48 atoms, 36 k-points) on 16 vCPUs, summing to 94 min.", "r²SCAN DFPT permittivity and Born charges with their ground state (24 atoms, 45 k-points, further k-points of its own for the field's response): 38 s on 16 vCPUs (Intel Xeon).", "phonopy, phonon spectrum and thermal properties from given force constants (24 atoms): 5 s on 4 vCPUs (AMD EPYC).", "phonopy, phonon density of states from given force constants (24 atoms): 2 s on 4 vCPUs (AMD EPYC).", "phonopy, phonon dispersion from given force constants (24 atoms): 2 s on 4 vCPUs (AMD EPYC).", "Together these used 25 vCPU-hours."]}}